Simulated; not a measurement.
{"material": "P6₃/mmc Hf(10-11) on Ima2 Ba₂In₂O₅(100)", "family": "metals on semiconductors and insulators", "design": {"substrate": "Ba2In2O5", "film": "Hf", "fit": 1}, "method": "One abrupt interface between two stoichiometric slabs in vacuum, at 0 K, with the film strained to the substrate. Indices are on the axes of each space group's standard setting. Each crystal was relaxed beforehand in r²SCAN+rVV10 in VASP. The learned potential PET-MAD ranked its faces and endings, and with D3 chose the arrangement, and but for magnetic metals and some other magnets set the film's thinning and inner displacements and each slab's far face, which DFT holds as they are. r²SCAN+rVV10 in our DFT code (PAW, 480 eV, dipole correction) relaxed up to 6 Å on each side of the interface, and the same atoms of each slab alone, for up to three pairs of endings. The values are those of the pair with the highest work of separation less the cost of its two cuts, which is the potential's less what the bare slabs gain in DFT. Band edges are those of the unstrained bulk crystals in HSE06, plus any spin–orbit shift from r²SCAN in VASP, lined up by the atoms' potentials in each slab's middle, and followed to the interface along any field there.", "check_against_measurements": {"summary": "The barriers were compared with published measurements on 249 pairs, whatever face was measured and with a pair's two barriers related by its measured gap, and were 0.45 eV off for electrons and 0.53 for holes (root mean square), with the largest misses on wide gaps. Their differences between two substrates under one metal beat predicting none, though for electrons only narrowly without the gaps of over 5 eV, but those between two metals on one substrate didn't: they were 0.44 eV off against 0.38, though 70% of those measured at 0.2 eV or more had the right sign. The works were compared with those of 62 pairs, mostly from liquid drops on ceramics or glass and then raised by 28% (the median by which the solid metals' calculated surface energies exceed their liquids' measured surface tensions), and were 0.76 J/m² too high on average, most of all on nitrides, SiC and diamond, and their differences were worse than predicting none (1.04 against 0.54 J/m²). The dipole is unchecked. Where two metals' barriers were calculated to differ by 0.65 eV or more, the measured difference was typically a third of that, so a ranking of metals is the calculation's, and may not hold in real contacts. The 25 electron barriers that were calculated at 0.6 eV or less, with 1.5 eV or more for holes, were 0.5 eV too low on average. About a fifth of the library was added after this comparison: most of its magnets, ordered alloys and semimetals, every crystal of over 24 atoms, and those with Pr, Nd or a noble gas. Eleven electron barriers with those metals, seven of them Cr's, were then 0.77 eV off, or 0.43 without Cr on BN, which was 2.2 eV too low. Three more were stopped unfinished.", "properties": {"electron barrier": {"bar": "missed, with an error in a change of substrate of 0.63 eV, against a bar of 0.40 and 1.31 for predicting no change", "least_change_taken_as_resolved": "0.65 eV"}, "hole barrier": {"bar": "missed, with an error in a change of substrate of 0.80 eV, against a bar of 0.40 and 1.71 for predicting no change", "least_change_taken_as_resolved": "0.8 eV"}}, "failed": {"a barrier's change between two metals on one substrate": "an error of 0.44 eV, against a bar of 0.40 and 0.38 for predicting no change", "work of separation": "an error in a change of 1.04 J/m², against a bar of 0.45 and 0.54 for predicting no change"}}, "known_limit": "Against measurements of liquid metals on crystals with a gap, this method's works of separation did worse than predicting no change. They are those of ideal, clean faces, and can be many times the measured ones, above all on diamond, SiC and nitrides. Our DFT code often warns that a k-mesh, which is shifted off Γ, lacks the crystal's symmetry. For 107 bulk crystals with that warning, the HSE06 gaps were within 0.1 eV of VASP's. Its effect on the slabs is untested.", "warnings": ["Nothing tests how far the two crystals would react in time, or whether this interface could be grown. Other faces, endings or oxygen contents can give very different values."], "caution": "Some of these results are doubtful; see the notes after them.", "substrate": {"formula": "Ba2In2O5", "space_group": "Ima2", "lattice_lengths_A": [16.691, 6.109, 5.96], "face": "(100)", "cells_in_the_ending": 1, "outer_planes_before_relaxing": "InO, O₂ at 1.9 Å, Ba₂ at 2.4 Å (the cut goes through a plane of In₂O₂, and leaves it partly filled, with InO)", "on_the_relaxed_bare_face": "each element's outermost atom lies at a depth of 0.0 Å for O, 0.4 Å for In and 2.3 Å for Ba", "hse06_gap_eV": 2.18, "r2scan_rvv10_gap_without_spin_orbit_coupling_eV": 1.34, "spin_orbit_coupling_included": true, "bare_ionisation_energy_eV": 5.8, "bare_electron_affinity_eV": 3.62}, "film": {"formula": "Hf", "space_group": "P6_3/mmc", "lattice_lengths_A": [3.183, 3.183, 5.022], "face": "(10-11)", "cells_in_the_ending": 1, "outer_planes_before_relaxing": "Hf, Hf at 0.4 Å, Hf at 2.4 Å, Hf at 2.8 Å", "note": "The lattice lengths are the unstrained crystal's, and the bare levels the strained film's.", "bare_work_function_eV": 4.14}, "fit": "4 cells of Hf(10-11) on 2 of Ba₂In₂O₅(100), with [1-210] along [010], in 72.8 Å² and 148 atoms; the film is strained by +4.0% and −4.0% in the plane and −0.2% along its normal", "values": {"electron_barrier_eV": -0.5, "hole_barrier_eV": 2.67, "work_of_separation_J_per_m2": 4.04, "shortest_distance_across_A": 1.94, "interface_dipole_eV": 1.01}, "standard_errors": {"electron_barrier_eV": 0.5, "hole_barrier_eV": 0.5, "interface_dipole_eV": 0.5}, "definitions": {"electron_barrier_eV": "The substrate's conduction edge less the Fermi level.", "hole_barrier_eV": "The Fermi level less the substrate's valence edge.", "work_of_separation_J_per_m2": "The energy to part the interface into two relaxed slabs, with the film still strained.", "shortest_distance_across_A": "The shortest distance between an atom of the substrate and one of the film.", "interface_dipole_eV": "How far joining raises the film's levels against the substrate's, from where a common vacuum level puts them.", "standard_errors": "Rough allowances for tied endings, a field in a slab, charge in r²SCAN's bands or a semimetal's gap on the k-mesh. They aren't statistical, and leave out the method's own error."}, "search": ["the learned potential PET-MAD, with D3's dispersion, relaxed 32 placings, and has a work of separation of 4.18 J/m² for this one", "Ba₂In₂O₅ ends, before relaxing and in one cell of its face, in InO, O₂ at 1.9 Å, Ba₂ at 2.4 Å (the cut goes through a plane of In₂O₂, and leaves it partly filled, with InO)", "Hf ends, before relaxing and in one cell of its face, in Hf, Hf at 0.4 Å, Hf at 2.4 Å, Hf at 2.8 Å"], "other_endings": [], "bonding": "shortest distance across 1.94 Å (Hf–O, the film's atom first); contacts within 1.17 times their covalent radii and 0.7 Å of both atoms' shortest: Hf–O 9.6 per nm² at 1.94–2.10 Å, Hf–In 4.1 per nm² at 2.71–3.04 Å", "structure": {"cell_A": [[0.0, 6.109, 0.0], [-11.92, 0.0, 0.0], [0.0, 0.0, 51.2]], "symbols": "In O O O Ba Ba O O In In O O Ba Ba O O In In O O O O Ba Ba O O In In O O Ba Ba O O In In O O O O Ba Ba O O In In O O Ba Ba O O In O In O O O Ba Ba O O In In O O Ba Ba O O In In O O O O Ba Ba O O In In O O Ba Ba O O In In O O O O Ba Ba O O In In O O Ba Ba O O In O Hf Hf Hf Hf Hf Hf Hf Hf Hf Hf Hf Hf Hf Hf Hf Hf Hf Hf Hf Hf Hf Hf Hf Hf Hf Hf Hf Hf Hf Hf Hf Hf Hf Hf Hf Hf Hf Hf Hf Hf", "substrate_atoms": 108, "positions_from_the_learned_potential_A": [[-2.99, 5.39, 7.59], [-2.96, 3.66, 6.89], [-3.03, 0.38, 9.18], [-0.18, 2.77, 9.66], [-0.02, 0.22, 9.99], [-2.91, 2.93, 9.87], [-4.45, 4.61, 11.63], [-1.51, 4.67, 11.68], [-3.01, 0.0, 11.94], [-0.02, 3.1, 11.71], [-4.48, 1.52, 11.9], [-1.54, 1.51, 11.96], [-0.0, 6.02, 13.63], [-2.98, 3.14, 13.63], [-3.14, 5.78, 14.09], [-0.16, 3.38, 14.09], [-5.81, 2.68, 15.98], [-2.83, 0.38, 15.98], [-3.76, 2.25, 15.98], [-0.78, 0.8, 15.98], [-0.16, 3.38, 17.87], [-3.14, 5.78, 17.87], [-2.98, 3.14, 18.34], [-0.0, 6.02, 18.34], [-1.5, 1.5, 20.02], [-4.48, 1.55, 20.02], [-0.03, 3.05, 20.16], [-3.01, 0.0, 20.16], [-1.5, 4.61, 20.29], [-4.48, 4.56, 20.29], [-2.98, 2.97, 21.97], [-0.0, 0.09, 21.97], [-0.16, 2.73, 22.44], [-3.14, 0.33, 22.44], [-2.83, 5.73, 24.33], [-5.81, 3.43, 24.33], [-0.78, 5.31, 24.33], [-3.76, 3.86, 24.33], [-3.14, 0.33, 26.22], [-0.16, 2.73, 26.22], [-0.0, 0.09, 26.68], [-2.98, 2.97, 26.68], [-4.51, 4.58, 28.41], [-1.48, 4.59, 28.52], [-3.0, 0.02, 28.54], [-0.05, 3.05, 28.32], [-4.47, 1.59, 28.65], [-1.46, 1.54, 28.8], [-11.81, 6.02, 30.39], [-3.12, 3.16, 30.59], [-3.25, 5.86, 30.67], [-1.17, 4.34, 32.26], [-2.48, 0.1, 32.55], [-4.36, 2.95, 33.35], [-8.95, 5.39, 7.59], [-8.92, 3.66, 6.89], [-8.99, 0.38, 9.18], [-6.14, 2.77, 9.66], [-5.98, 0.22, 9.99], [-8.88, 2.93, 9.87], [-10.41, 4.61, 11.63], [-7.47, 4.67, 11.68], [-8.97, 0.0, 11.94], [-5.98, 3.1, 11.71], [-10.44, 1.52, 11.9], [-7.5, 1.51, 11.96], [-5.96, 6.02, 13.63], [-8.94, 3.14, 13.63], [-9.1, 5.78, 14.09], [-6.12, 3.38, 14.09], [-11.77, 2.68, 15.98], [-8.79, 0.38, 15.98], [-9.72, 2.25, 15.98], [-6.74, 0.8, 15.98], [-6.12, 3.38, 17.87], [-9.1, 5.78, 17.87], [-8.94, 3.14, 18.34], [-5.96, 6.02, 18.34], [-7.46, 1.5, 20.02], [-10.44, 1.55, 20.02], [-5.99, 3.05, 20.16], [-8.97, 0.0, 20.16], [-7.46, 4.61, 20.29], [-10.44, 4.56, 20.29], [-8.94, 2.97, 21.97], [-5.96, 0.09, 21.97], [-6.12, 2.73, 22.44], [-9.1, 0.33, 22.44], [-8.79, 5.73, 24.33], [-11.77, 3.43, 24.33], [-6.74, 5.31, 24.33], [-9.72, 3.86, 24.33], [-9.1, 0.33, 26.22], [-6.12, 2.73, 26.22], [-5.96, 0.09, 26.68], [-8.94, 2.97, 26.68], [-10.49, 4.57, 28.45], [-7.47, 4.58, 28.42], [-8.95, 0.02, 28.45], [-5.97, 3.06, 28.4], [-10.47, 1.59, 28.64], [-7.45, 1.54, 28.62], [-5.91, 6.07, 30.36], [-8.89, 3.13, 30.29], [-9.07, 5.99, 30.6], [-6.14, 3.2, 31.04], [-8.66, 0.14, 32.57], [-8.44, 2.85, 32.87], [-9.45, 1.33, 44.31], [-6.21, 1.33, 44.03], [-8.06, 5.92, 42.07], [-4.88, 5.92, 41.67], [-6.65, 1.34, 39.59], [-9.44, 5.92, 39.25], [-5.18, 5.94, 37.2], [-8.02, 1.32, 36.88], [-9.91, 5.89, 35.04], [-6.63, 5.96, 34.63], [-3.49, 2.86, 44.31], [-0.25, 2.86, 44.03], [-2.1, 1.34, 42.07], [-10.84, 1.33, 41.67], [-0.69, 2.86, 39.59], [-3.48, 1.34, 39.25], [-11.21, 1.38, 37.23], [-2.17, 2.84, 36.74], [-3.94, 1.4, 34.67], [-0.59, 1.29, 34.55], [-9.45, 4.39, 44.31], [-6.21, 4.39, 44.03], [-8.06, 2.86, 42.07], [-4.88, 2.86, 41.67], [-6.65, 4.39, 39.59], [-9.44, 2.86, 39.25], [-5.3, 2.88, 37.08], [-8.03, 4.39, 36.86], [-9.56, 2.82, 34.52], [-6.42, 3.02, 32.95], [-3.49, 5.91, 44.31], [-0.25, 5.92, 44.03], [-2.1, 4.39, 42.07], [-10.84, 4.39, 41.67], [-0.69, 5.92, 39.59], [-3.48, 4.39, 39.25], [-11.23, 4.33, 37.15], [-2.01, 5.91, 36.77], [-3.98, 4.42, 34.74], [-0.58, 4.28, 34.11]], "relaxed_positions_A": [[-2.99, 5.39, 7.59], [-2.96, 3.66, 6.89], [-3.03, 0.38, 9.18], [-0.18, 2.77, 9.66], [-0.02, 0.22, 9.99], [-2.91, 2.93, 9.87], [-4.45, 4.61, 11.63], [-1.51, 4.67, 11.68], [-3.01, 0.0, 11.94], [-0.02, 3.1, 11.71], [-4.48, 1.52, 11.9], [-1.54, 1.51, 11.96], [-0.0, 6.02, 13.63], [-2.98, 3.14, 13.63], [-3.14, 5.78, 14.09], [-0.16, 3.38, 14.09], [-5.81, 2.68, 15.98], [-2.83, 0.38, 15.98], [-3.76, 2.25, 15.98], [-0.78, 0.8, 15.98], [-0.16, 3.38, 17.87], [-3.14, 5.78, 17.87], [-2.98, 3.14, 18.34], [-0.0, 6.02, 18.34], [-1.5, 1.5, 20.02], [-4.48, 1.55, 20.02], [-0.03, 3.05, 20.16], [-3.01, 0.0, 20.16], [-1.5, 4.61, 20.29], [-4.48, 4.56, 20.29], [-2.98, 2.97, 21.97], [-0.0, 0.09, 21.97], [-0.16, 2.73, 22.44], [-3.14, 0.33, 22.44], [-2.83, 5.73, 24.33], [-5.81, 3.43, 24.33], [-0.78, 5.31, 24.33], [-3.76, 3.86, 24.33], [-3.14, 0.33, 26.22], [-0.16, 2.73, 26.22], [-0.0, 0.09, 26.68], [-2.98, 2.97, 26.68], [-4.51, 4.57, 28.39], [-1.47, 4.6, 28.5], [-3.01, 0.01, 28.54], [-0.05, 3.04, 28.33], [-4.47, 1.59, 28.64], [-1.47, 1.54, 28.78], [-11.84, 6.01, 30.36], [-3.11, 3.15, 30.58], [-3.26, 5.86, 30.65], [-1.15, 4.41, 32.25], [-2.49, 0.1, 32.54], [-4.31, 3.03, 33.36], [-8.95, 5.39, 7.59], [-8.92, 3.66, 6.89], [-8.99, 0.38, 9.18], [-6.14, 2.77, 9.66], [-5.98, 0.22, 9.99], [-8.88, 2.93, 9.87], [-10.41, 4.61, 11.63], [-7.47, 4.67, 11.68], [-8.97, 0.0, 11.94], [-5.98, 3.1, 11.71], [-10.44, 1.52, 11.9], [-7.5, 1.51, 11.96], [-5.96, 6.02, 13.63], [-8.94, 3.14, 13.63], [-9.1, 5.78, 14.09], [-6.12, 3.38, 14.09], [-11.77, 2.68, 15.98], [-8.79, 0.38, 15.98], [-9.72, 2.25, 15.98], [-6.74, 0.8, 15.98], [-6.12, 3.38, 17.87], [-9.1, 5.78, 17.87], [-8.94, 3.14, 18.34], [-5.96, 6.02, 18.34], [-7.46, 1.5, 20.02], [-10.44, 1.55, 20.02], [-5.99, 3.05, 20.16], [-8.97, 0.0, 20.16], [-7.46, 4.61, 20.29], [-10.44, 4.56, 20.29], [-8.94, 2.97, 21.97], [-5.96, 0.09, 21.97], [-6.12, 2.73, 22.44], [-9.1, 0.33, 22.44], [-8.79, 5.73, 24.33], [-11.77, 3.43, 24.33], [-6.74, 5.31, 24.33], [-9.72, 3.86, 24.33], [-9.1, 0.33, 26.22], [-6.12, 2.73, 26.22], [-5.96, 0.09, 26.68], [-8.94, 2.97, 26.68], [-10.49, 4.56, 28.43], [-7.47, 4.57, 28.41], [-8.95, 0.0, 28.45], [-5.97, 3.06, 28.43], [-10.46, 1.59, 28.64], [-7.44, 1.52, 28.62], [-5.93, 6.08, 30.39], [-8.89, 3.09, 30.3], [-9.07, 5.92, 30.57], [-6.09, 3.15, 31.01], [-8.91, -0.04, 32.58], [-8.37, 2.93, 32.87], [-9.4, 1.38, 44.3], [-6.16, 1.38, 44.02], [-8.01, 5.96, 42.07], [-4.83, 5.96, 41.66], [-6.6, 1.38, 39.58], [-9.39, 5.96, 39.24], [-5.17, 5.99, 37.2], [-7.97, 1.38, 36.89], [-9.88, 5.95, 35.11], [-6.68, 6.02, 34.59], [-3.44, 2.91, 44.3], [-0.2, 2.91, 44.02], [-2.05, 1.38, 42.07], [-10.79, 1.38, 41.66], [-0.64, 2.91, 39.58], [-3.43, 1.38, 39.24], [-11.24, 1.42, 37.24], [-2.13, 2.88, 36.71], [-3.92, 1.44, 34.63], [-0.6, 1.35, 34.56], [-9.4, 4.43, 44.3], [-6.16, 4.44, 44.02], [-8.01, 2.91, 42.07], [-4.83, 2.91, 41.66], [-6.6, 4.44, 39.58], [-9.39, 2.91, 39.24], [-5.27, 2.93, 37.11], [-7.98, 4.45, 36.86], [-9.5, 2.92, 34.5], [-6.37, 3.04, 32.93], [-3.44, 5.96, 44.3], [-0.2, 5.96, 44.02], [-2.05, 4.44, 42.07], [-10.79, 4.44, 41.66], [-0.64, 5.96, 39.58], [-3.43, 4.44, 39.24], [-11.23, 4.36, 37.14], [-1.99, 5.96, 36.81], [-3.98, 4.5, 34.72], [-0.5, 4.33, 34.09]], "largest_force_eV_per_A": 0.056}, "notes_on_the_results": {"warnings": ["Ba₂In₂O₅'s bare levels, and so the dipole, are those of its partly filled plane, and may be far from a real surface's. So may the line-up, where the crystals hardly bond.", "The Fermi level has reached r²SCAN's own conduction band, whose carriers hold it back, so the barriers are less sure. The edges are read just behind the relaxed atoms.", "A negative barrier's size isn't reliable, since the edges were corrected after the charge had settled, and the k-mesh misses the band's extremum. It means that there is little or no barrier, and that the other is about the gap.", "The joined cell has rearranged, moving an atom of O in Ba₂In₂O₅ by 2.1 Å and an atom of Hf in Hf by 1.5 Å, and another search could end elsewhere.", "The crystals have begun to react or mix, and the values include that. These atoms have lost at least half of their shortest bonds to their own crystal, and are bonded to the other: 2 O of Ba₂In₂O₅ (from In to Hf) and 1 In of Ba₂In₂O₅ (from O to Hf).", "Alone, the slab of Ba₂In₂O₅ has rearranged, moving an atom of O by 3.4 Å. Its bare levels are that slab's, and the work is measured against it."]}, "run_times": ["structure search with the learned potential PET-MAD and D3 (148 atoms): 453 s on 16 vCPUs (AMD EPYC).", "r²SCAN+rVV10 potentials and edges of a bulk crystal in our DFT code (18 atoms): 17 s on 16 vCPUs (AMD EPYC).", "HSE06 band edges of a bulk crystal in our DFT code (18 atoms): 14 s on 60 vCPUs (AMD EPYC).", "r²SCAN+rVV10 relaxation of a slab in our DFT code, 3 runs (40 to 148 atoms): 131 to 758 s each on 16 vCPUs (AMD EPYC, Intel Xeon).", "r²SCAN+rVV10 single point of a slab in our DFT code (148 atoms): 525 s on 60 vCPUs (Intel Xeon).", "r²SCAN+rVV10 single point of a slab in our DFT code, 2 runs (40 to 108 atoms): 90 to 300 s each on 16 vCPUs (AMD EPYC)."]}